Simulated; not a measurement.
{"series": "Ordered monolayers: R = 1H,1H,2H,2H-perfluorodecyl; hydroxylated wurtzite ZnO(0001), with 5.6 bridging OH per nm²; 2.22 molecules per nm²", "what_changes": "the head", "about": "These values are gathered from the members' own records, and the series may have further members that aren't given here. A pair of members is compared in the methods that have both. The methods disagree on it if two put it in opposite orders, each by more than any stated margin, and it's otherwise too close to tell if one is within that margin. Signs are counted likewise. A percentage is null where the mean size is within the margin. Agreement between methods doesn't show that they're right.", "quantities": [{"quantity": "the energy of the equation, per molecule, in eV", "methods_and_checks": ["Plane-wave PAW DFT in VASP 6.6.1, at 0 K with no vibrations. rev-vdW-DF2 relaxed the structures, and r²SCAN+rVV10, optB88-vdW and BEEF-vdW are single points on those. These calculations missed our marks against measured monolayers, as their changes of work function are off by 69 to 87%, mostly too negative, and their energies are unchecked. A second, harder search of 55 random layers found a packing over 0.1 eV lower for 3 of them, by up to 0.3 eV (16%). It moved their changes of work function, which depend strongly on the packing, by about 0.14 eV (12%) on average, and by up to 1.6 eV."], "members": [{"member": "O–H* + R–Si(OH)₃ → O–Si(OH)₂R* + H₂O", "note": "Protons moved as it relaxed. In each cell the molecules have given 2 to the face, where by the equation they give none. The values are of the relaxed structure. Protons have made water of 2 of the face's own O in each cell, which stays in the layer. One of the face's O has moved by 1.9 Å under the layer, and the values include that change of the face.", "rev-vdW-DF2": -2.09, "r²SCAN+rVV10": -2.26, "optB88-vdW": -2.55, "BEEF-vdW": -1.87}, {"member": "O–H* + R–SiMe₂(NMe₂) → O–SiMe₂R* + HNMe₂", "rev-vdW-DF2": -1.43, "r²SCAN+rVV10": -1.68, "optB88-vdW": -1.95, "BEEF-vdW": -1.52}], "agreement": {"margin": 0.1, "all methods": {"on_each_member's_sign": {"agree": 2, "disagree": 0}, "on_each_pair's_order": {"agree": 1, "disagree": 0}}, "r²SCAN+rVV10 against rev-vdW-DF2": {"on_each_member's_sign": {"agree": 2, "disagree": 0}, "on_each_pair's_order": {"agree": 1, "disagree": 0}, "mean_difference": -0.21, "mean_absolute_difference_as_percent_of_the_mean_size": 11.9, "mean_absolute_difference_in_changes_between_members_as_percent_of_their_mean_size": 12.1}, "optB88-vdW against rev-vdW-DF2": {"on_each_member's_sign": {"agree": 2, "disagree": 0}, "on_each_pair's_order": {"agree": 1, "disagree": 0}, "mean_difference": -0.49, "mean_absolute_difference_as_percent_of_the_mean_size": 27.8, "mean_absolute_difference_in_changes_between_members_as_percent_of_their_mean_size": 9.1}, "BEEF-vdW against rev-vdW-DF2": {"on_each_member's_sign": {"agree": 2, "disagree": 0}, "on_each_pair's_order": {"agree": 1, "disagree": 0}, "mean_difference": 0.065, "mean_absolute_difference_as_percent_of_the_mean_size": 8.8, "mean_absolute_difference_in_changes_between_members_as_percent_of_their_mean_size": 47.0}}}, {"quantity": "the change of work function, in eV", "methods_and_checks": ["Plane-wave PAW DFT in VASP 6.6.1, at 0 K with no vibrations. rev-vdW-DF2 relaxed the structures, and r²SCAN+rVV10, optB88-vdW and BEEF-vdW are single points on those. These calculations missed our marks against measured monolayers, as their changes of work function are off by 69 to 87%, mostly too negative, and their energies are unchecked. A second, harder search of 55 random layers found a packing over 0.1 eV lower for 3 of them, by up to 0.3 eV (16%). It moved their changes of work function, which depend strongly on the packing, by about 0.14 eV (12%) on average, and by up to 1.6 eV."], "members": [{"member": "O–H* + R–Si(OH)₃ → O–Si(OH)₂R* + H₂O", "note": "Protons moved as it relaxed. In each cell the molecules have given 2 to the face, where by the equation they give none. The values are of the relaxed structure. Protons have made water of 2 of the face's own O in each cell, which stays in the layer. One of the face's O has moved by 1.9 Å under the layer, and the values include that change of the face.", "rev-vdW-DF2": 2.46, "r²SCAN+rVV10": 2.61, "optB88-vdW": 2.47, "BEEF-vdW": 2.51}, {"member": "O–H* + R–SiMe₂(NMe₂) → O–SiMe₂R* + HNMe₂", "rev-vdW-DF2": 1.3, "r²SCAN+rVV10": 1.37, "optB88-vdW": 1.3, "BEEF-vdW": 1.32}], "agreement": {"margin": 0.3, "all methods": {"on_each_member's_sign": {"agree": 2, "disagree": 0}, "on_each_pair's_order": {"agree": 1, "disagree": 0}}, "r²SCAN+rVV10 against rev-vdW-DF2": {"on_each_member's_sign": {"agree": 2, "disagree": 0}, "on_each_pair's_order": {"agree": 1, "disagree": 0}, "mean_difference": 0.11, "mean_absolute_difference_as_percent_of_the_mean_size": 5.9, "mean_absolute_difference_in_changes_between_members_as_percent_of_their_mean_size": 6.9}, "optB88-vdW against rev-vdW-DF2": {"on_each_member's_sign": {"agree": 2, "disagree": 0}, "on_each_pair's_order": {"agree": 1, "disagree": 0}, "mean_difference": 0.005, "mean_absolute_difference_as_percent_of_the_mean_size": 0.3, "mean_absolute_difference_in_changes_between_members_as_percent_of_their_mean_size": 0.9}, "BEEF-vdW against rev-vdW-DF2": {"on_each_member's_sign": {"agree": 2, "disagree": 0}, "on_each_pair's_order": {"agree": 1, "disagree": 0}, "mean_difference": 0.035, "mean_absolute_difference_as_percent_of_the_mean_size": 1.9, "mean_absolute_difference_in_changes_between_members_as_percent_of_their_mean_size": 2.6}}}]}